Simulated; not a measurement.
{"material": "C2/c Y₂SiO₅(10-1) on R-3m CuRhO₂(10-14)", "family": "junctions of semiconductors and insulators", "design": {"substrate": "CuRhO2", "film": "Y2SiO5", "fit": 1}, "method": "One abrupt interface between two stoichiometric slabs in vacuum, at 0 K, with the film strained to the substrate. Indices are on the axes of each space group's standard setting. Each crystal was relaxed beforehand in r²SCAN+rVV10 in VASP. The learned potential PET-MAD ranked its faces and endings, and with D3 chose the arrangement, and but for magnetic metals and some other magnets set the film's thinning and inner displacements and each slab's far face, which DFT holds as they are. r²SCAN+rVV10 in our DFT code (PAW, 480 eV, dipole correction) relaxed up to 6 Å on each side of the interface, and the same atoms of each slab alone, for up to three pairs of endings. The values are those of the pair with the highest work of separation less the cost of its two cuts, which is the potential's less what the bare slabs gain in DFT. That pair's bare substrate is then looked up in a table, made once beforehand, of the slabs that this library's calculations relaxed for the same cut of that face. The lowest in the same cell and on the same k-mesh is taken, unless one on another mesh, or in a smaller cell that tiles this one, is clearly lower. Any with more paired anions is passed over. The table's slab is run as it stands, in this cell and on this k-mesh, and here it's 0.37 J/m² lower than the search's own. So the work of separation, the substrate's bare levels and the dipole are that slab's. The bare film is the search's own, and may not be its lowest. The field that carries the joined cell's band edges to the interface is still fitted with the search's own slab. Band edges are those of the unstrained bulk crystals in HSE06, plus any spin–orbit shift, lined up by the atoms' potentials in each slab's middle, and followed to the interface along any field there. The spin–orbit shifts of CuRhO₂ and Y₂SiO₅ are from r²SCAN in VASP.", "check_against_measurements": {"summary": "The valence offsets were compared with published measurements on 103 pairs, whatever face was measured, and the conduction offsets on 40, many of them derived from measured gaps. They were 0.91 and 0.93 eV off (root mean square). Half of the valence offsets were within 0.38 eV, but 19 missed by over 1 eV, and the worst by 3.9 eV. Sorted afterwards, those with a face that is said to be made neutral by a partly filled plane, or with a warning of a field, did no better than predicting no change, and those with a gap of over 6 eV were about 1.2 eV off. The work and the dipole are unchecked. About a fifth of the library was added after this comparison: most of its magnets, ordered alloys and semimetals, every crystal of over 24 atoms, and those with Pr, Nd or a noble gas.", "properties": {"valence offset": {"bar": "missed, with a mean error in a change of 0.92 eV, against a bar of 0.35 and 1.76 for predicting no change", "least_change_taken_as_resolved": "0.95 eV"}, "conduction offset": {"bar": "missed, with a mean error in a change of 0.70 eV, against a bar of 0.35 and 1.42 for predicting no change", "least_change_taken_as_resolved": "0.95 eV"}}}, "known_limit": "Our DFT code often warns that a k-mesh, which is shifted off Γ, lacks the crystal's symmetry. For 107 bulk crystals with that warning, the HSE06 gaps were within 0.1 eV of VASP's. Its effect on the slabs is untested.", "warnings": ["Only those faces of Y₂SiO₅ that have small cells were tried, so it may have one of lower energy.", "Nothing tests how far the two crystals would react in time, or whether this interface could be grown. Other faces, endings or oxygen contents can give very different values."], "caution": "Some of these results are doubtful; see the notes after them.", "substrate": {"formula": "CuRhO2", "space_group": "R-3m", "lattice_lengths_A": [3.072, 3.072, 17.074], "face": "(10-14)", "cells_in_the_ending": 1, "outer_planes_before_relaxing": "O, CuRh at 1.3 Å, O at 2.3 Å, O at 2.6 Å", "on_the_relaxed_bare_face": "each element's outermost atom lies at a depth of 0.0 Å for O, 0.8 Å for Cu and 1.0 Å for Rh", "hse06_gap_eV": 2.27, "r2scan_rvv10_gap_without_spin_orbit_coupling_eV": 1.0, "spin_orbit_coupling_included": true, "bare_ionisation_energy_eV": 6.87, "bare_electron_affinity_eV": 4.6}, "film": {"formula": "Y2SiO5", "space_group": "C2/c", "lattice_lengths_A": [14.412, 6.704, 10.377], "face": "(10-1)", "cells_in_the_ending": 1, "outer_planes_before_relaxing": "O₄, Y₂ at 0.4 Å, Si₂O₂ at 1.0 Å, Y₂O₂ at 1.7 Å", "on_the_relaxed_bare_face": "each element's outermost atom lies at a depth of 0.0 Å for O, 0.7 Å for Y and 0.8 Å for Si", "note": "The lattice lengths are the unstrained crystal's, and the bare levels the strained film's.", "hse06_gap_eV": 6.56, "r2scan_rvv10_gap_without_spin_orbit_coupling_eV": 5.42, "spin_orbit_coupling_included": true, "bare_ionisation_energy_eV": 8.3, "bare_electron_affinity_eV": 1.74}, "fit": "1 cell of Y₂SiO₅(10-1) on 4 of CuRhO₂(10-14), with [010] along [20-2-1], in 82.4 Å² and 288 atoms; the film is strained by +0.0% and −1.6% in the plane and +0.7% along its normal", "values": {"valence_offset_eV": -2.2, "conduction_offset_eV": 2.09, "work_of_separation_J_per_m2": 1.07, "shortest_distance_across_A": 1.67, "interface_dipole_eV": -0.77, "alignment": "straddling (type I), with the lower conduction edge in CuRhO₂ and the higher valence edge in CuRhO₂"}, "standard_errors": {}, "definitions": {"valence_offset_eV": "The film's valence edge less the substrate's.", "conduction_offset_eV": "The film's conduction edge less the substrate's.", "work_of_separation_J_per_m2": "The energy to part the interface into two relaxed slabs, with the film still strained.", "shortest_distance_across_A": "The shortest distance between an atom of the substrate and one of the film.", "interface_dipole_eV": "How far joining raises the film's levels against the substrate's, from where a common vacuum level puts them."}, "search": ["the learned potential PET-MAD, with D3's dispersion, relaxed 32 placings of 2 pairs of endings, and has a work of separation of 1.29 J/m² for this one, against its own bare slabs", "CuRhO₂ ends, before relaxing and in one cell of its face, in O, CuRh at 1.3 Å, O at 2.3 Å, O at 2.6 Å", "Y₂SiO₅ ends, before relaxing and in one cell of its face, in O₄, Y₂ at 0.4 Å, Si₂O₂ at 1.0 Å, Y₂O₂ at 1.7 Å"], "other_endings": ["with Y₂SiO₅ ending in O₂, Y₂O₂ at 0.4 Å, Si₂O₂ at 1.2 Å, Y₂O₂ at 1.8 Å, the search's own cells rank 0.48 J/m² behind in the same DFT, and that pair was taken no further"], "bonding": "shortest distance across 1.67 Å (Si–O, the film's atom first); contacts within 1.17 times their covalent radii and 0.7 Å of both atoms' shortest: Si–O 1.2 per nm² at 1.67 Å, O–Cu 4.9 per nm² at 1.77–2.04 Å, O–Rh 3.6 per nm² at 1.97–2.27 Å, Y–O 3.6 per nm² at 2.19–2.25 Å, Y–Rh 1.2 per nm² at 2.87 Å", "structure": {"cell_A": [[0.0, 6.706, 0.0], [-12.288, 0.0, 0.0], [0.0, 0.0, 56.0]], "symbols": "O Cu Rh O O Cu Rh O O Cu Rh O O Cu Rh O O Cu Rh O O Cu Rh O O Cu Rh O O Cu Rh O O Cu Rh O O Cu Rh O O Cu Rh O O Cu Rh O O Cu Rh O O Cu Rh O O Cu Rh O O Cu Rh O O Cu Rh O O Cu Rh O O Cu Rh O O Cu Rh O O Cu Rh O O Cu Rh O O Cu Rh O O Cu Rh O O Cu Rh O O Cu Rh O O Cu Rh O O Cu Rh O O Cu Rh O O Cu Rh O O Cu Rh O O Cu Rh O O Cu Rh O O Cu Rh O O Cu Rh O O Cu Rh O O Cu Rh O O Cu Rh O O Cu Rh O O Cu Rh O O O O O Y Y O O Si Si Y Y O O O O O O O O Y Y Si Si O O Y Y O O O O O O O O Y Y O O Si Si Y Y O O O O O O O O Y Y Si Si O O Y Y O O O O O O O O Y Y O O Si Si Y Y O O O O O O O O Y Y Si Si O O Y Y O O O O O O O O Y Y O O Si Si Y Y O O O O O O O O Y Y Si Si O O Y Y O O O O", "substrate_atoms": 160, "positions_from_the_learned_potential_A": [[-9.22, 3.31, 6.54], [-7.68, 1.1, 8.22], [-7.68, 3.41, 7.63], [-7.68, 6.05, 8.66], [-6.15, 3.78, 8.97], [-9.22, 2.24, 9.97], [-9.22, 5.55, 9.84], [-9.22, 0.63, 10.86], [-7.68, 5.11, 11.16], [-7.68, 3.56, 12.12], [-7.68, 0.21, 12.12], [-7.68, 2.01, 13.09], [-6.14, 6.52, 13.41], [-9.22, 4.97, 14.38], [-9.22, 1.62, 14.38], [-9.22, 3.42, 15.35], [-7.68, 1.22, 15.67], [-7.68, 6.38, 16.64], [-7.68, 3.02, 16.64], [-7.68, 4.83, 17.61], [-6.14, 2.63, 17.93], [-9.22, 1.08, 18.9], [-9.22, 4.43, 18.9], [-9.22, 6.23, 19.86], [-7.68, 4.04, 20.19], [-7.68, 2.48, 21.16], [-7.68, 5.84, 21.16], [-7.68, 0.93, 22.12], [-6.14, 5.44, 22.45], [-9.22, 3.88, 23.41], [-9.21, 0.53, 23.41], [-9.21, 2.33, 24.38], [-7.67, 0.1, 24.69], [-7.66, 5.27, 25.67], [-7.68, 1.86, 25.68], [-7.78, 3.68, 26.54], [-6.13, 1.34, 26.87], [-9.29, 6.58, 28.05], [-9.21, 3.33, 27.9], [-7.63, 2.95, 28.92], [-6.15, 3.31, 6.54], [-4.61, 1.1, 8.22], [-4.61, 3.41, 7.63], [-4.61, 6.05, 8.66], [-3.08, 3.78, 8.97], [-6.15, 2.24, 9.97], [-6.14, 5.55, 9.84], [-6.14, 0.63, 10.86], [-4.61, 5.11, 11.16], [-4.61, 3.56, 12.12], [-4.61, 0.21, 12.12], [-4.61, 2.01, 13.09], [-3.07, 6.52, 13.41], [-6.14, 4.97, 14.38], [-6.14, 1.62, 14.38], [-6.14, 3.42, 15.35], [-4.61, 1.22, 15.67], [-4.61, 6.38, 16.64], [-4.61, 3.02, 16.64], [-4.61, 4.83, 17.61], [-3.07, 2.63, 17.93], [-6.14, 1.08, 18.9], [-6.14, 4.43, 18.9], [-6.14, 6.23, 19.86], [-4.61, 4.04, 20.19], [-4.61, 2.48, 21.16], [-4.61, 5.84, 21.16], [-4.61, 0.93, 22.12], [-3.07, 5.44, 22.45], [-6.16, 3.89, 23.42], [-6.14, 0.54, 23.41], [-6.16, 2.32, 24.4], [-4.61, 0.17, 24.69], [-4.64, 5.32, 25.61], [-4.61, 1.96, 25.68], [-4.56, 3.79, 26.54], [-3.03, 1.76, 27.0], [-6.06, 6.26, 27.6], [-6.15, 3.54, 27.76], [-4.66, 3.22, 29.05], [-3.08, 3.31, 6.54], [-1.54, 1.1, 8.22], [-1.54, 3.41, 7.63], [-1.54, 6.05, 8.66], [-0.0, 3.78, 8.97], [-3.08, 2.24, 9.97], [-3.07, 5.55, 9.84], [-3.07, 0.63, 10.86], [-1.54, 5.11, 11.16], [-1.54, 3.56, 12.12], [-1.54, 0.21, 12.12], [-1.54, 2.01, 13.09], [-0.0, 6.52, 13.41], [-3.07, 4.97, 14.38], [-3.07, 1.62, 14.38], [-3.07, 3.42, 15.35], [-1.54, 1.22, 15.67], [-1.54, 6.38, 16.64], [-1.54, 3.02, 16.64], [-1.54, 4.83, 17.61], [-0.0, 2.63, 17.93], [-3.07, 1.08, 18.9], [-3.07, 4.43, 18.9], [-3.07, 6.23, 19.86], [-1.54, 4.04, 20.19], [-1.54, 2.48, 21.16], [-1.54, 5.84, 21.16], [-1.54, 0.93, 22.12], [-0.0, 5.44, 22.45], [-3.11, 3.89, 23.38], [-3.07, 0.56, 23.41], [-3.09, 2.38, 24.36], [-1.54, 0.22, 24.71], [-1.44, 5.41, 25.72], [-1.53, 2.05, 25.65], [-1.45, 3.85, 26.63], [-0.04, 1.62, 26.92], [-2.88, 0.21, 27.96], [-3.06, 3.58, 27.95], [-1.53, 3.2, 29.19], [-0.0, 3.31, 6.54], [-10.75, 1.1, 8.22], [-10.76, 3.41, 7.63], [-10.75, 6.05, 8.66], [-9.22, 3.78, 8.97], [-0.0, 2.24, 9.97], [-0.0, 5.55, 9.84], [-0.0, 0.63, 10.86], [-10.75, 5.11, 11.16], [-10.75, 3.56, 12.12], [-10.75, 0.21, 12.12], [-10.75, 2.01, 13.09], [-9.22, 6.52, 13.41], [-12.29, 4.97, 14.38], [-12.29, 1.62, 14.38], [-12.29, 3.42, 15.35], [-10.75, 1.22, 15.67], [-10.75, 6.38, 16.64], [-10.75, 3.02, 16.64], [-10.75, 4.83, 17.61], [-9.22, 2.63, 17.93], [-12.29, 1.08, 18.9], [-12.29, 4.43, 18.9], [-12.29, 6.23, 19.86], [-10.75, 4.04, 20.19], [-10.75, 2.48, 21.16], [-10.75, 5.84, 21.16], [-10.75, 0.93, 22.12], [-9.22, 5.44, 22.45], [-12.24, 3.89, 23.4], [-12.29, 0.55, 23.41], [-12.26, 2.35, 24.36], [-10.75, 0.13, 24.69], [-10.8, 5.27, 25.62], [-10.75, 1.93, 25.66], [-10.78, 3.72, 26.58], [-9.24, 1.47, 27.02], [-12.26, 6.68, 27.64], [-12.27, 3.41, 27.93], [-10.8, 2.94, 29.34], [-5.87, 1.71, 49.33], [-12.01, 1.87, 49.32], [-3.39, 0.44, 49.46], [-9.53, 3.13, 49.46], [-7.93, 1.85, 48.72], [-1.79, 1.73, 48.72], [-2.27, 3.82, 48.52], [-8.41, 6.47, 48.52], [-4.71, 0.85, 48.61], [-10.85, 2.74, 48.61], [-10.45, 6.13, 47.84], [-4.3, 4.16, 47.84], [-4.07, 1.89, 47.48], [-10.21, 1.69, 47.47], [-11.42, 4.07, 47.81], [-5.28, 6.23, 47.81], [-0.37, 6.49, 47.15], [-6.51, 3.8, 47.16], [-7.48, 1.47, 46.5], [-1.34, 2.11, 46.49], [-1.13, 4.37, 46.7], [-7.27, 5.92, 46.7], [-6.88, 2.86, 45.88], [-0.74, 0.72, 45.87], [-9.45, 6.09, 45.93], [-3.3, 4.2, 45.93], [-3.51, 1.83, 45.33], [-9.66, 1.76, 45.33], [-8.18, 3.51, 45.16], [-2.04, 0.07, 45.15], [-5.65, 2.6, 44.9], [-11.8, 0.99, 44.89], [-0.83, 4.43, 44.37], [-6.97, 5.86, 44.37], [-10.64, 3.46, 44.09], [-4.49, 0.14, 44.08], [-2.99, 5.11, 43.9], [-9.14, 5.18, 43.89], [-9.44, 0.77, 43.41], [-3.3, 2.82, 43.41], [-11.93, 4.08, 43.33], [-5.78, 6.21, 43.33], [-5.44, 2.62, 42.68], [-11.57, 0.97, 42.67], [-11.31, 5.4, 42.59], [-5.17, 4.88, 42.59], [-6.25, 0.54, 42.17], [-0.11, 3.03, 42.17], [-7.55, 3.04, 42.0], [-1.4, 0.55, 42.0], [-2.49, 4.89, 41.58], [-8.62, 5.4, 41.58], [-8.36, 0.96, 41.49], [-2.22, 2.62, 41.5], [-1.87, 6.21, 40.84], [-8.01, 4.08, 40.84], [-4.36, 2.82, 40.76], [-10.5, 0.76, 40.76], [-10.8, 5.18, 40.28], [-4.67, 5.11, 40.28], [-3.16, 0.12, 40.08], [-9.31, 3.44, 40.09], [-0.67, 5.85, 39.83], [-6.82, 4.46, 39.83], [-8.09, 1.08, 39.24], [-1.94, 2.48, 39.24], [-5.59, 0.1, 38.99], [-11.74, 3.49, 38.98], [-10.24, 1.75, 38.8], [-4.09, 1.83, 38.79], [-4.4, 4.12, 38.31], [-10.54, 6.17, 38.31], [-6.89, 0.72, 38.23], [-0.74, 2.85, 38.23], [-0.39, 5.97, 37.58], [-6.53, 4.32, 37.57], [-6.26, 2.05, 37.49], [-0.13, 1.53, 37.49], [-1.2, 3.89, 37.07], [-7.36, 6.39, 37.07], [-2.51, 6.39, 36.9], [-8.64, 3.9, 36.9], [-9.74, 1.53, 36.48], [-3.58, 2.05, 36.48], [-3.32, 4.32, 36.4], [-9.47, 5.97, 36.4], [-9.11, 2.86, 35.74], [-2.97, 0.72, 35.74], [-11.6, 6.17, 35.66], [-5.46, 4.11, 35.66], [-5.76, 1.83, 35.18], [-11.91, 1.75, 35.18], [-10.4, 3.47, 34.96], [-4.27, 0.08, 34.98], [-7.9, 2.47, 34.79], [-1.77, 1.08, 34.71], [-3.08, 4.41, 34.2], [-9.2, 5.81, 34.16], [-0.54, 3.47, 33.96], [-6.76, 0.21, 33.69], [-5.23, 5.03, 33.68], [-11.35, 5.2, 33.69], [-11.59, 0.83, 33.09], [-5.36, 2.77, 33.28], [-1.86, 4.07, 33.24], [-8.05, 6.12, 33.08], [-7.62, 2.36, 32.55], [-1.51, 0.98, 32.39], [-1.27, 5.45, 32.58], [-7.38, 4.75, 32.5], [-8.66, 0.34, 31.89], [-2.26, 3.09, 32.01], [-9.46, 3.07, 31.4], [-3.49, 0.54, 31.15], [-4.6, 4.9, 31.42], [-11.07, 5.09, 31.26], [-10.7, 0.96, 31.07], [-4.38, 2.61, 31.17], [-4.2, 6.03, 30.31], [-10.15, 4.11, 30.36], [-6.44, 2.67, 30.92], [-0.45, 0.56, 30.57], [-1.01, 5.1, 30.3], [-6.94, 4.63, 30.22], [-5.6, 6.35, 29.55], [-11.98, 5.23, 28.62], [-3.05, 5.51, 29.2], [-9.18, 5.07, 29.34]], "relaxed_positions_A": [[-9.22, 3.31, 6.54], [-7.68, 1.1, 8.22], [-7.68, 3.41, 7.63], [-7.68, 6.05, 8.66], [-6.15, 3.78, 8.97], [-9.22, 2.24, 9.97], [-9.22, 5.55, 9.84], [-9.22, 0.63, 10.86], [-7.68, 5.11, 11.16], [-7.68, 3.56, 12.12], [-7.68, 0.21, 12.12], [-7.68, 2.01, 13.09], [-6.14, 6.52, 13.41], [-9.22, 4.97, 14.38], [-9.22, 1.62, 14.38], [-9.22, 3.42, 15.35], [-7.68, 1.22, 15.67], [-7.68, 6.38, 16.64], [-7.68, 3.02, 16.64], [-7.68, 4.83, 17.61], [-6.14, 2.63, 17.93], [-9.22, 1.08, 18.9], [-9.22, 4.43, 18.9], [-9.22, 6.23, 19.86], [-7.68, 4.04, 20.19], [-7.68, 2.48, 21.16], [-7.68, 5.84, 21.16], [-7.68, 0.93, 22.12], [-6.14, 5.44, 22.45], [-9.2, 3.89, 23.42], [-9.22, 0.53, 23.4], [-9.21, 2.32, 24.38], [-7.69, 0.12, 24.69], [-7.82, 5.25, 25.58], [-7.7, 1.91, 25.66], [-7.77, 3.73, 26.55], [-6.14, 1.62, 26.93], [-9.39, 6.51, 27.97], [-9.2, 3.29, 27.9], [-7.63, 2.8, 28.91], [-6.15, 3.31, 6.54], [-4.61, 1.1, 8.22], [-4.61, 3.41, 7.63], [-4.61, 6.05, 8.66], [-3.08, 3.78, 8.97], [-6.15, 2.24, 9.97], [-6.14, 5.55, 9.84], [-6.14, 0.63, 10.86], [-4.61, 5.11, 11.16], [-4.61, 3.56, 12.12], [-4.61, 0.21, 12.12], [-4.61, 2.01, 13.09], [-3.07, 6.52, 13.41], [-6.14, 4.97, 14.38], [-6.14, 1.62, 14.38], [-6.14, 3.42, 15.35], [-4.61, 1.22, 15.67], [-4.61, 6.38, 16.64], [-4.61, 3.02, 16.64], [-4.61, 4.83, 17.61], [-3.07, 2.63, 17.93], [-6.14, 1.08, 18.9], [-6.14, 4.43, 18.9], [-6.14, 6.23, 19.86], [-4.61, 4.04, 20.19], [-4.61, 2.48, 21.16], [-4.61, 5.84, 21.16], [-4.61, 0.93, 22.12], [-3.07, 5.44, 22.45], [-6.16, 3.89, 23.41], [-6.14, 0.54, 23.41], [-6.16, 2.35, 24.38], [-4.6, 0.2, 24.7], [-4.53, 5.35, 25.6], [-4.59, 2.01, 25.67], [-4.53, 3.84, 26.56], [-3.04, 1.72, 26.99], [-5.95, 7.15, 28.28], [-6.11, 3.44, 27.79], [-4.62, 3.06, 29.06], [-3.08, 3.31, 6.54], [-1.54, 1.1, 8.22], [-1.54, 3.41, 7.63], [-1.54, 6.05, 8.66], [-0.0, 3.78, 8.97], [-3.08, 2.24, 9.97], [-3.07, 5.55, 9.84], [-3.07, 0.63, 10.86], [-1.54, 5.11, 11.16], [-1.54, 3.56, 12.12], [-1.54, 0.21, 12.12], [-1.54, 2.01, 13.09], [0.0, 6.52, 13.41], [-3.07, 4.97, 14.38], [-3.07, 1.62, 14.38], [-3.07, 3.42, 15.35], [-1.54, 1.22, 15.67], [-1.54, 6.38, 16.64], [-1.54, 3.02, 16.64], [-1.54, 4.83, 17.61], [0.0, 2.63, 17.93], [-3.07, 1.08, 18.9], [-3.07, 4.43, 18.9], [-3.07, 6.23, 19.86], [-1.54, 4.04, 20.19], [-1.54, 2.48, 21.16], [-1.54, 5.84, 21.16], [-1.54, 0.93, 22.12], [0.0, 5.44, 22.45], [-3.09, 3.9, 23.4], [-3.07, 0.56, 23.41], [-3.08, 2.37, 24.37], [-1.54, 0.21, 24.71], [-1.46, 5.39, 25.71], [-1.53, 2.03, 25.66], [-1.45, 3.83, 26.65], [-0.03, 1.57, 26.92], [-2.98, 0.16, 27.97], [-3.04, 3.53, 27.98], [-1.54, 3.11, 29.23], [-0.0, 3.31, 6.54], [-10.75, 1.1, 8.22], [-10.76, 3.41, 7.63], [-10.75, 6.05, 8.66], [-9.22, 3.78, 8.97], [-0.0, 2.24, 9.97], [-0.0, 5.55, 9.84], [-0.0, 0.63, 10.86], [-10.75, 5.11, 11.16], [-10.75, 3.56, 12.12], [-10.75, 0.21, 12.12], [-10.75, 2.01, 13.09], [-9.22, 6.52, 13.41], [-12.29, 4.97, 14.38], [-12.29, 1.62, 14.38], [-12.29, 3.42, 15.35], [-10.75, 1.22, 15.67], [-10.75, 6.38, 16.64], [-10.75, 3.02, 16.64], [-10.75, 4.83, 17.61], [-9.22, 2.63, 17.93], [-12.29, 1.08, 18.9], [-12.29, 4.43, 18.9], [-12.29, 6.23, 19.86], [-10.75, 4.04, 20.19], [-10.75, 2.48, 21.16], [-10.75, 5.84, 21.16], [-10.75, 0.93, 22.12], [-9.22, 5.44, 22.45], [-12.26, 3.89, 23.39], [-12.29, 0.54, 23.41], [-12.27, 2.35, 24.36], [-10.75, 0.12, 24.69], [-10.76, 5.28, 25.66], [-10.76, 1.93, 25.66], [-10.78, 3.71, 26.61], [-9.25, 1.46, 26.98], [-12.19, 6.64, 27.65], [-12.27, 3.38, 27.95], [-10.8, 2.87, 29.35], [-5.84, 1.6, 49.37], [-11.98, 1.76, 49.37], [-3.36, 0.33, 49.5], [-9.51, 3.02, 49.5], [-7.91, 1.74, 48.77], [-1.76, 1.62, 48.76], [-2.24, 3.71, 48.56], [-8.39, 6.36, 48.56], [-4.68, 0.73, 48.66], [-10.82, 2.63, 48.65], [-10.42, 6.02, 47.88], [-4.27, 4.05, 47.89], [-4.04, 1.78, 47.52], [-10.19, 1.58, 47.52], [-11.39, 3.95, 47.85], [-5.25, 6.12, 47.85], [-0.34, 6.38, 47.2], [-6.48, 3.69, 47.2], [-7.45, 1.36, 46.54], [-1.31, 2.0, 46.54], [-1.1, 4.26, 46.75], [-7.24, 5.81, 46.75], [-6.85, 2.75, 45.92], [-0.71, 0.61, 45.91], [-9.42, 5.98, 45.97], [-3.28, 4.09, 45.97], [-3.49, 1.72, 45.38], [-9.63, 1.64, 45.37], [-8.15, 3.4, 45.2], [-2.01, -0.04, 45.2], [-5.63, 2.48, 44.94], [-11.77, 0.88, 44.93], [-0.8, 4.32, 44.41], [-6.94, 5.75, 44.42], [-10.61, 3.35, 44.13], [-4.46, 0.03, 44.13], [-2.97, 4.99, 43.94], [-9.11, 5.07, 43.94], [-9.41, 0.66, 43.46], [-3.27, 2.7, 43.46], [-11.9, 3.96, 43.37], [-5.76, 6.1, 43.38], [-5.41, 2.5, 42.72], [-11.55, 0.86, 42.72], [-11.28, 5.29, 42.64], [-5.15, 4.77, 42.64], [-6.22, 0.43, 42.22], [-0.08, 2.92, 42.22], [-7.52, 2.93, 42.04], [-1.37, 0.44, 42.04], [-2.46, 4.77, 41.63], [-8.59, 5.29, 41.62], [-8.33, 0.85, 41.54], [-2.2, 2.5, 41.54], [-1.84, 6.1, 40.89], [-7.99, 3.96, 40.88], [-4.33, 2.7, 40.8], [-10.47, 0.65, 40.8], [-10.78, 5.07, 40.32], [-4.64, 4.99, 40.32], [-3.14, 0.01, 40.13], [-9.28, 3.32, 40.14], [-0.64, 5.74, 39.88], [-6.79, 4.34, 39.87], [-8.06, 0.97, 39.28], [-1.91, 2.36, 39.29], [-5.56, -0.01, 39.03], [-11.71, 3.38, 39.03], [-10.21, 1.64, 38.84], [-4.07, 1.72, 38.84], [-4.37, 4.01, 38.36], [-10.51, 6.06, 38.36], [-6.86, 0.61, 38.27], [-0.71, 2.74, 38.28], [-0.37, 5.86, 37.62], [-6.5, 4.21, 37.62], [-6.24, 1.94, 37.54], [-0.1, 1.42, 37.54], [-1.18, 3.78, 37.12], [-7.33, 6.28, 37.12], [-2.48, 6.28, 36.94], [-8.61, 3.79, 36.94], [-9.71, 1.42, 36.53], [-3.55, 1.94, 36.52], [-3.29, 4.2, 36.44], [-9.44, 5.86, 36.44], [-9.09, 2.75, 35.79], [-2.94, 0.61, 35.78], [-11.58, 6.06, 35.7], [-5.43, 4.0, 35.7], [-5.73, 1.71, 35.22], [-11.88, 1.64, 35.22], [-10.36, 3.35, 34.98], [-4.24, -0.03, 35.01], [-7.86, 2.36, 34.84], [-1.74, 0.97, 34.76], [-3.05, 4.28, 34.25], [-9.17, 5.69, 34.21], [-0.5, 3.37, 34.01], [-6.74, 0.1, 33.72], [-5.2, 4.91, 33.73], [-11.33, 5.1, 33.72], [-11.55, 0.73, 33.12], [-5.34, 2.65, 33.32], [-1.83, 3.95, 33.28], [-8.02, 5.99, 33.13], [-7.59, 2.2, 32.61], [-1.48, 0.86, 32.44], [-1.26, 5.33, 32.6], [-7.33, 4.61, 32.58], [-8.66, 0.2, 31.93], [-2.23, 2.95, 32.07], [-9.3, 3.06, 31.34], [-3.51, 0.41, 31.2], [-4.5, 4.73, 31.5], [-11.09, 4.98, 31.29], [-10.69, 0.83, 31.06], [-4.35, 2.49, 31.22], [-4.19, 5.87, 30.39], [-10.15, 4.04, 30.35], [-6.42, 2.49, 30.95], [-0.44, 0.47, 30.63], [-1.02, 5.0, 30.31], [-7.09, 4.4, 30.31], [-5.66, 6.08, 29.71], [-12.0, 5.2, 28.66], [-3.08, 5.43, 29.21], [-9.2, 5.01, 29.34]], "largest_force_eV_per_A": 0.064}, "notes_on_the_results": {"warnings": ["Alone, the slab of CuRhO₂ carries a field, by which its bare levels were moved 0.14 eV.", "Alone, the slab of CuRhO₂ has states deep in its gap, as a face that isn't fully reconstructed does. Its bare levels, the dipole and the work may therefore be far from a real surface's, and so may the line-up where the crystals hardly bond.", "The joined cell has next to no gap in r²SCAN, so the offsets depend on how the states there are filled.", "The joined cell has rearranged, moving an atom of O in Y₂SiO₅ by 2.3 Å, and another search could end elsewhere.", "The crystals have begun to react or mix, and the values include that. These atoms have lost at least half of their shortest bonds to their own crystal, and are bonded to the other: 1 O of Y₂SiO₅ (from Si to Cu).", "Alone, the slab of CuRhO₂ has rearranged, moving an atom of O by 2.4 Å. Its bare levels are that slab's, and the work is measured against it.", "The method joins the film to the table's slab again only where under 0.5 J/m² of work is left, so this joined cell is the search's own, and may not be the lowest. A lower one would have a higher work, and could have another line-up and dipole.", "The comparison with measurements had each search's own bare slabs and joined cell, so it doesn't test a work that is found this way."]}, "run_times": ["structure search with the learned potential PET-MAD and D3 (288 atoms): 1,356 s on 16 vCPUs (AMD EPYC).", "r²SCAN+rVV10 potentials and edges of a bulk crystal in our DFT code, 2 runs (4 to 32 atoms): 7 to 22 s each on 16 vCPUs (AMD EPYC, Intel Xeon).", "HSE06 band edges of a bulk crystal in our DFT code (4 atoms): 7 s on 16 vCPUs (AMD EPYC).", "HSE06 band edges of a bulk crystal in our DFT code (32 atoms): 7 s on 60 vCPUs (AMD EPYC).", "r²SCAN+rVV10 relaxation of a slab in our DFT code, 2 runs (288 atoms): 2,257 to 2,936 s each on 60 vCPUs (Intel Xeon).", "r²SCAN+rVV10 single point of a slab in our DFT code, 2 runs (288 atoms): 396 to 477 s each on 60 vCPUs (Intel Xeon).", "r²SCAN+rVV10 relaxation of a slab in our DFT code, 3 runs (128 to 160 atoms): 129 to 549 s each on 16 vCPUs (Intel Xeon).", "r²SCAN+rVV10 single point of a slab in our DFT code, 3 runs (128 to 160 atoms): 150 to 256 s each on 16 vCPUs (Intel Xeon).", "r²SCAN+rVV10 single point of the table's slab in our DFT code (160 atoms): 360 s on 16 vCPUs (Intel Xeon).", "HSE06 band edges of CuRhO₂, at listed points and over the zone, in our DFT code (4 atoms): 11 s on 16 vCPUs (AMD EPYC).", "HSE06 band edges of Y₂SiO₅, at listed points and over the zone, in our DFT code (32 atoms): 24 s on 16 vCPUs (Intel Xeon)."]}